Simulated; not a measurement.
{"series": "Local modes of N_Ge–O_i in germanium, by charge", "what_changes": "the charge", "about": "These values are gathered from the members' own records, and the series may have further members that aren't given here. A pair of members is compared in the methods that have both. The methods disagree on it if two put it in opposite orders, each by more than any stated margin, and it's otherwise too close to tell if one is within that margin. Signs are counted likewise. A percentage is null where the mean size is within the margin. Agreement between methods doesn't show that they're right.", "quantities": [{"quantity": "the harmonic wavenumber of the highest local vibrational mode of the defect's light atoms and their neighbours, in cm⁻¹", "methods_and_checks": ["Plane-wave PAW DFT in VASP, by finite displacements, in cells of 64 to 224 sites. Each method relaxes the defect itself, on one fixed lattice. A mode counts as local only outside the host's phonon bands, so a defect with none may still vibrate faster than one whose mode lies in a gap between them. Another method's value is for the mode that is highest in r²SCAN, though it may not be that method's own highest. It's r²SCAN's value times their ratio, which may be from a smaller cell or fewer k-points. A small v is a vacancy. For modes of heavier atoms, r²SCAN passed a check against 45 measured lines in semiconductors, with none in an oxide. It found no mode for one. Its harmonic values of the rest were 2.0% off on average and 9% at worst, and its changes between defects in one host were 8% off, with the right sign in 269 of the 270 that were over 3%. HSE06 was about 2% off, and PBEsol and RPBE 3 to 4% too low."], "members": [{"member": "-1", "note": "In r²SCAN it lies 180% above the host's phonon bands. The light atom with the largest share is O (90%), which is nearest to Ge at 1.76 Å and Ge at 1.80 Å.", "r²SCAN": 832.0, "HSE06": 852.0}, {"member": "0", "note": "In r²SCAN it lies 182% above the host's phonon bands. The light atom with the largest share is O (90%), which is nearest to Ge at 1.76 Å and Ge at 1.80 Å.", "r²SCAN": 837.0, "HSE06": 856.0}, {"member": "+1", "note": "In r²SCAN it lies 186% above the host's phonon bands. The light atom with the largest share is O (90%), which is nearest to Ge at 1.75 Å and Ge at 1.81 Å.", "r²SCAN": 850.0, "HSE06": 873.0, "PBEsol": 803.0, "RPBE": 789.0}], "agreement": {"margin": 10.0, "all methods": {"on_each_member's_sign": {"agree": 3, "disagree": 0}, "on_each_pair's_order": {"agree": 2, "disagree": 0, "too_close_to_tell": 1}}, "HSE06 against r²SCAN": {"on_each_member's_sign": {"agree": 3, "disagree": 0}, "on_each_pair's_order": {"agree": 2, "disagree": 0, "too_close_to_tell": 1}, "mean_difference": 20.7, "mean_absolute_difference_as_percent_of_the_mean_size": 2.5, "mean_absolute_difference_in_changes_between_members_as_percent_of_their_mean_size": 22.2}}}]}